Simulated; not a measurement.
{"series": "Paramagnetic pairs with Mn on a site of Ga in wurtzite GaN, at the charge -2", "what_changes": "its partner (a small v is a vacancy)", "about": "These values are gathered from the members' own records, and the series may have further members that aren't given here. A pair of members is compared in the methods that have both. The methods disagree on it if two put it in opposite orders, each by more than any stated margin, and it's otherwise too close to tell if one is within that margin. Signs are counted likewise. A percentage is null where the mean size is within the margin. Agreement between methods doesn't show that they're right.", "quantities": [{"quantity": "the principal hyperfine coupling of ⁶⁹Ga, for the shell and along the axis where it's largest in HSE06, in MHz", "methods_and_checks": ["These are calculated by DFT in VASP, in HSE06, a dielectric-dependent PBE0, r²SCAN and PBEsol, all at HSE06's static structure, with no spin–orbit coupling. Even in the hybrids, a small isotropic part can be off by tens of per cent or more for that reason, as each record's tests on radicals show. Each cell has one k-point. For the same spin density a coupling goes as 1/S. Against measured couplings, HSE06's median error in size was 7% for nuclei other than transition-metal guests' own, which passed our check, and 39% for those, which missed it: d³ and d⁵ ions were too small, and the d⁷ and d⁸ ions of Co, Ni and Cu too large."], "members": [{"member": "Li_Ga, S = 2", "HSE06": 36.9, "DD-PBE0": 38.1, "r²SCAN": 43.3, "PBEsol": 44.9}, {"member": "v_Ga, S = 3/2", "note": "has opposed spins", "HSE06": 53.2, "DD-PBE0": 52.8, "r²SCAN": 61.0, "PBEsol": 59.7}], "agreement": {"margin": 1.0, "all methods": {"on_each_member's_sign": {"agree": 2, "disagree": 0}, "on_each_pair's_order": {"agree": 1, "disagree": 0}}, "DD-PBE0 against HSE06": {"on_each_member's_sign": {"agree": 2, "disagree": 0}, "on_each_pair's_order": {"agree": 1, "disagree": 0}, "mean_difference": 0.4, "mean_absolute_difference_as_percent_of_the_mean_size": 1.8, "mean_absolute_difference_in_changes_between_members_as_percent_of_their_mean_size": 9.8}, "r²SCAN against HSE06": {"on_each_member's_sign": {"agree": 2, "disagree": 0}, "on_each_pair's_order": {"agree": 1, "disagree": 0}, "mean_difference": 7.1, "mean_absolute_difference_as_percent_of_the_mean_size": 15.8, "mean_absolute_difference_in_changes_between_members_as_percent_of_their_mean_size": 8.6}, "PBEsol against HSE06": {"on_each_member's_sign": {"agree": 2, "disagree": 0}, "on_each_pair's_order": {"agree": 1, "disagree": 0}, "mean_difference": 7.25, "mean_absolute_difference_as_percent_of_the_mean_size": 16.1, "mean_absolute_difference_in_changes_between_members_as_percent_of_their_mean_size": 9.2}}}, {"quantity": "the principal hyperfine coupling of ¹⁴N, for the shell and along the axis where it's largest in HSE06, in MHz", "methods_and_checks": ["These are calculated by DFT in VASP, in HSE06, a dielectric-dependent PBE0, r²SCAN and PBEsol, all at HSE06's static structure, with no spin–orbit coupling. Even in the hybrids, a small isotropic part can be off by tens of per cent or more for that reason, as each record's tests on radicals show. Each cell has one k-point. For the same spin density a coupling goes as 1/S. Against measured couplings, HSE06's median error in size was 7% for nuclei other than transition-metal guests' own, which passed our check, and 39% for those, which missed it: d³ and d⁵ ions were too small, and the d⁷ and d⁸ ions of Co, Ni and Cu too large."], "members": [{"member": "Li_Ga, S = 2", "HSE06": -6.04, "DD-PBE0": -4.85, "r²SCAN": -4.15, "PBEsol": -2.13}, {"member": "v_Ga, S = 3/2", "note": "has opposed spins", "HSE06": -18.3, "DD-PBE0": -14.3, "r²SCAN": -12.9, "PBEsol": -7.6}], "agreement": {"margin": 1.0, "all methods": {"on_each_member's_sign": {"agree": 2, "disagree": 0}, "on_each_pair's_order": {"agree": 1, "disagree": 0}}, "DD-PBE0 against HSE06": {"on_each_member's_sign": {"agree": 2, "disagree": 0}, "on_each_pair's_order": {"agree": 1, "disagree": 0}, "mean_difference": 2.6, "mean_absolute_difference_as_percent_of_the_mean_size": 21.3, "mean_absolute_difference_in_changes_between_members_as_percent_of_their_mean_size": 22.9}, "r²SCAN against HSE06": {"on_each_member's_sign": {"agree": 2, "disagree": 0}, "on_each_pair's_order": {"agree": 1, "disagree": 0}, "mean_difference": 3.65, "mean_absolute_difference_as_percent_of_the_mean_size": 30.0, "mean_absolute_difference_in_changes_between_members_as_percent_of_their_mean_size": 28.6}, "PBEsol against HSE06": {"on_each_member's_sign": {"agree": 2, "disagree": 0}, "on_each_pair's_order": {"agree": 1, "disagree": 0}, "mean_difference": 7.31, "mean_absolute_difference_as_percent_of_the_mean_size": 60.0, "mean_absolute_difference_in_changes_between_members_as_percent_of_their_mean_size": 55.4}}}]}